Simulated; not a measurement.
{"film": "amorphous In–Sn oxide (In:Sn = 5:1)", "defect": "an oxygen vacancy", "series": "Oxygen vacancies in amorphous In–Sn oxide (In:Sn = 5:1), from site to site", "method": "Plane-wave PAW DFT in our DFT code, at the one k-point (¼, ¼, ¼) and at the film's own fixed lattice. r²SCAN found the structures, with the middle of a smooth cutoff at 330 eV in the searches and then at 540 eV. HSE06, DD-PBE0 and HISS are single points at those structures, at 510 eV. DD-PBE0 has 1/ε∞ = 0.242 of exact exchange, by the film's calculated ε∞, and HISS is a double range-separated hybrid. An even number of electrons was relaxed without spin, and then tested for a lower magnetic state in r²SCAN, but in the hybrids only at saddles with a narrow gap. \"HSE06, relaxed\" is no single point, but has each structure converged again in HSE06. At each charge DFT relaxed starting structures about the site, and for a full shell that stayed there a learned potential proposed more. The lowest form at the site was taken, which needn't be the lowest in the cell. Where hops were searched, it then settled, step by step, into any lower minimum that it reaches with its electrons kept, either over less than 0.2 eV or, if that minimum is no hop away, by a way no higher than its lowest hop. Values are for the settled form unless they say otherwise. A vacancy lies at that O site of the perfect film which is left over when all O are matched to those by the least movement, so it can move while trapped electrons stay on some of the same metals. An ionised one often settles at another site, and its main level then includes that move. Annealing, which wasn't done, would let an ionised one find lower sites and the glass close up further about it, and so raise its levels. Where no other start held two electrons, some moved metals or an O by 1 to 3 Å to make room for them, and how fast such a form arises is unknown. A hop moves an O or H by over 1.5 Å to another site, or changes what an H is bonded to. It keeps any trapped electrons at every minimum and saddle on its way, and in r²SCAN has a barrier back of at least 0.15 eV. Its barrier is r²SCAN's highest saddle over the start, with no zero-point energy or correction for images. Where it has several, those within 0.1 eV of that one were tested too, and some lower ones, as where its prefactor is large. Its rate adds the waiting time over any of them that lengthens the wait by a quarter or more in some method. An untested one may still be the slowest. A rate is along that one way, and counts no time in any minimum but the start. A hop's end may fall further. A single hop may be undone, so these aren't the activation energies of diffusion. Climbing-image nudged elastic bands (NEBs) ran towards the likeliest neighbouring minima. A saddle was sought at each hump, and any that converged was relaxed down both sides, until saddles, or NEBs with no hump, joined the two ends, or a few rounds had run. The lowest hops found are given, with each sort of end in turn. Rates are from harmonic transition-state theory with quantum modes and no thermal expansion, times Skodje and Truhlar's tunnelling factor for a parabolic barrier. A prefactor is one saddle's rate divided by exp(−barrier/kT), so it includes the zero-point energy, which the barrier leaves out. Every method's rate has r²SCAN's prefactor, in which any other mode within 15 cm⁻¹ of zero counts as 15. The modes are the whole cell's, at the lower cutoff. Structures and charges are r²SCAN's. A metal counts as bonded to O and to H within 2.65 and 2.45 Å for In and 2.6 and 2.35 Å for Sn. A bond to O is broken or made if it passes that by 0.15 Å on both sides. Coordinates are in Å from the O, the vacant site, the H or the middle of two H.", "film's_making": "The film is modelled by 6 cubic and periodic cells of 155 atoms, with no surface and no hydrogen of their own. They're fully oxidised (In at +3, Sn at +4), so no cation dopes them, and they have no carriers. A learned potential cooled each from a melt, at 30 K/ps from 1,900 to 700 K, at no pressure. Its cations began mixed at random, and cells so small can't show whether they would separate. 3 more of this film's cells were dropped for beginning to crystallise. r²SCAN relaxed the cells to zero pressure, though a cube keeps a shear stress, mostly of 1 to 2 GPa, and aged them: it put a vacancy (neutral, and +2) or a proton at each O, or a hydride beside each metal atom, relaxed, undid that and relaxed again, and kept forms that were over 0.04 eV lower with no O–O or metal–metal bond. A wider search can still find lower ones. A sputtered or ALD film isn't made so, and its structure may differ.", "known_errors": "A random sample of defects was repeated, across some tens of amorphous oxides of In or Sn with various other cations. At the same structures, 55 r²SCAN barriers differed in VASP by 0.04 eV (root mean square; 5% of their mean). Against the RPA at the same structures, 227 barriers differed by 14% of their mean in r²SCAN, 8% in HSE06, 7% in DD-PBE0 and 18% in HISS (root mean squares). On average r²SCAN's were 7% lower, and HISS's 7% higher. The following tests are of the same methods in amorphous In–Ga–Zn oxides, and not in this film. At 34 sites r²SCAN's search was repeated with twice the effort and another seed. Of their 50 lowest barriers, 37 stayed within 0.05 eV. The rest moved by a median of 24%, and three several-fold, mostly as the defect began in another form. At the full cutoff and with opposite finite differences, 12 hops' r²SCAN prefactors moved by 0.08 of a decade (root mean square; 20%), but the harmonic approximation itself wasn't tested. Converged again in cells eight times as large, in r²SCAN at the lower cutoff, 61 barriers moved by 0.10 eV (root mean square; 12% of their mean), and most where the defect rearranges the film widely. Nine more had saddles whose filled level lay over r²SCAN's conduction edge or within 0.3 eV of it, and at least four of those ionised. Even with their electrons kept at the defect, the nine fell by 25% on average (17% in HSE06 at those structures), and two by over 75%. ", "lab_check": "Nothing that this method gives for defects in this film has been checked against measurements. Against six measured amorphous oxides with Sn or Mg, HSE06's gaps were on average 31% too narrow, and HISS's and DD-PBE0's 12 and 15% off (root mean squares). What follows is of the same method in oxides of In, Ga and Zn alone. We found no measured barrier or rate that is known to be this defect's, so these values are unchecked. Models of films' anneals and transistors' drift that were built on like calculations have missed their tests against measurements.", "cell": {"atoms": "In50 Sn10 O95", "side_Å": 12.69, "film's_density_g/cm³": 6.92}, "site": "cell 3, site 132 (In4), an O that was chosen at random, apart from its cell's others", "charges": [{"charge": "+2", "start": {"vacant_O_site_in_the_perfect_film": {"its_metals_(and_how_many_O_each_has)": "In at 2.19 Å (5 O), In at 2.22 Å (6 O), In at 2.25 Å (5 O), In at 2.37 Å (6 O)", "Bader_charge_e": -1.28, "electron's_potential_energy_over_the_mean_at_O_eV": -0.07}}, "search": "11 relaxations at neighbouring places, 23 NEBs and 25 saddles", "hops": [{"hop": "the vacancy moves", "saddles_on_the_way": 2, "film's_change": {"furthest_move": "O by 2.55 Å", "move_over_0.5_Å": "4 O, 3 In and 1 Sn", "bonds_broken": "5 In–O and 1 Sn–O", "bonds_made": "6 In–O and 1 Sn–O"}, "saddle": {"its_unstable_mode_moves_most": "O", "moving_O's_metals": "In at 1.99 Å (5 O), In at 1.99 Å (5 O)", "atoms_within_3.5_Å_of_the_moving_O_xyz": "O 0.00 0.00 0.00; In 1.08 -0.69 -1.52; In -1.52 1.26 0.27; O -1.24 0.00 2.33; O -0.26 -0.05 -3.13; O 2.46 -1.92 -0.42; O -1.74 2.10 -1.72; In -0.68 -2.04 2.51; O 2.71 0.93 -1.74; O 2.98 1.32 1.08", "imaginary_wavenumber_cm⁻¹": 86}, "end": {"metals_about_the_emptied_site": "In3"}, "end_over_the_start_eV": {"r²SCAN": -0.2, "HSE06": -0.25, "DD-PBE0": -0.24, "HISS": -0.32, "HSE06, relaxed": -0.17}, "barrier_eV": {"r²SCAN": 0.46, "HSE06": 0.35, "DD-PBE0": 0.36, "HISS": 0.25, "HSE06, relaxed": 0.4}, "barrier's_range_across_methods": {"eV": 0.21, "percent_of_their_mean": 59}, "zero-point_change_eV": 0.03, "other_saddles_that_slow_it": [{"over_r²SCAN's_highest_eV": {"r²SCAN": -0.19, "HSE06": -0.03, "DD-PBE0": -0.05, "HISS": 0.11}, "imaginary_wavenumber_cm⁻¹": 81, "zero-point_change_eV": -0.02, "prefactor_THz": {"100 °C": 4.6, "250 °C": 4.3, "400 °C": 4.2}}], "rates": {"100 °C": {"prefactor_THz": 0.066, "log10_of_the_rate_per_second": {"r²SCAN": 4.5, "HSE06": 6.1, "DD-PBE0": 6.0, "HISS": 7.3, "HSE06, relaxed": 5.4}, "range_in_decades": 2.7}, "250 °C": {"prefactor_THz": 0.076, "log10_of_the_rate_per_second": {"r²SCAN": 6.4, "HSE06": 7.5, "DD-PBE0": 7.4, "HISS": 8.4, "HSE06, relaxed": 7.0}, "range_in_decades": 2.0}, "400 °C": {"prefactor_THz": 0.081, "log10_of_the_rate_per_second": {"r²SCAN": 7.4, "HSE06": 8.3, "DD-PBE0": 8.2, "HISS": 9.0, "HSE06, relaxed": 7.9}, "range_in_decades": 1.5}}, "notes": ["Its rates count the other saddle given too, while the barrier and the prefactor beside them are those of r²SCAN's highest alone. A height over it is from single points at both saddles, as the search left them, with spin tested only at a narrow gap. Relaxed HSE06 takes HSE06's."]}, {"hop": "the vacancy moves", "saddles_on_the_way": 3, "at_the_highest": "a rearrangement on the way", "film's_change": {"furthest_move": "O by 1.76 Å", "move_over_0.5_Å": "6 O, 2 In and 1 Sn", "bonds_broken": "4 In–O and 1 Sn–O", "bonds_made": "6 In–O and 1 Sn–O"}, "saddle": {"its_unstable_mode_moves_most": "O", "moving_O's_metals": "In at 2.00 Å (4 O), In at 2.12 Å (6 O)", "atoms_within_3.5_Å_of_the_moving_O_xyz": "O 0.00 0.00 0.00; In -1.28 -0.67 1.38; In -0.09 1.00 -1.86; O -1.91 1.98 -1.13; O 2.01 1.51 -1.64; O 0.88 -0.68 -2.95; O 2.33 -2.25 -0.15; In -1.91 -2.06 -1.75; O -2.52 -2.15 0.39; In 0.71 2.77 1.72; In 3.29 0.82 -0.02", "imaginary_wavenumber_cm⁻¹": 98}, "end": {"metals_about_the_emptied_site": "In3"}, "end_over_the_start_eV": {"r²SCAN": 0.4, "HSE06": 0.35, "DD-PBE0": 0.35, "HISS": 0.31, "HSE06, relaxed": 0.36}, "barrier_eV": {"r²SCAN": 0.63, "HSE06": 0.54, "DD-PBE0": 0.55, "HISS": 0.45, "HSE06, relaxed": 0.57}, "barrier's_range_across_methods": {"eV": 0.18, "percent_of_their_mean": 33}, "zero-point_change_eV": 0.03, "rates": {"100 °C": {"prefactor_THz": 0.28, "log10_of_the_rate_per_second": {"r²SCAN": 2.9, "HSE06": 4.2, "DD-PBE0": 4.1, "HISS": 5.3, "HSE06, relaxed": 3.8}, "range_in_decades": 2.4}, "250 °C": {"prefactor_THz": 0.34, "log10_of_the_rate_per_second": {"r²SCAN": 5.5, "HSE06": 6.4, "DD-PBE0": 6.3, "HISS": 7.2, "HSE06, relaxed": 6.1}, "range_in_decades": 1.7}, "400 °C": {"prefactor_THz": 0.36, "log10_of_the_rate_per_second": {"r²SCAN": 6.8, "HSE06": 7.5, "DD-PBE0": 7.5, "HISS": 8.2, "HSE06, relaxed": 7.3}, "range_in_decades": 1.3}}}, {"hop": "the vacancy moves", "saddles_on_the_way": 2, "film's_change": {"furthest_move": "O by 2.20 Å", "move_over_0.5_Å": "4 O, 1 In and 1 Sn", "bonds_broken": "7 In–O and 1 Sn–O", "bonds_made": "5 In–O and 1 Sn–O"}, "saddle": {"its_unstable_mode_moves_most": "O", "moving_O's_metals": "In at 2.06 Å (6 O), In at 2.12 Å (6 O), In at 2.12 Å (6 O)", "atoms_within_3.5_Å_of_the_moving_O_xyz": "O 0.00 0.00 0.00; In 1.11 1.39 1.04; In -1.52 1.07 -1.01; In 0.15 -2.11 -0.16; O -1.50 -0.90 -2.01; O -1.07 2.20 1.18; O -1.75 -1.92 0.99; O 1.43 -1.84 1.58; In -1.48 0.60 2.52; O 0.02 1.53 -2.57; O 3.01 1.17 0.28; O 0.76 0.77 3.08; In 1.99 0.69 -2.63; O 1.03 3.20 -0.39", "imaginary_wavenumber_cm⁻¹": 93}, "end": {"metals_about_the_emptied_site": "In4"}, "end_over_the_start_eV": {"r²SCAN": -1.08, "HSE06": -1.18, "DD-PBE0": -1.17, "HISS": -1.28, "HSE06, relaxed": -1.11}, "barrier_eV": {"r²SCAN": 0.65, "HSE06": 0.51, "DD-PBE0": 0.52, "HISS": 0.38, "HSE06, relaxed": 0.54}, "barrier's_range_across_methods": {"eV": 0.27, "percent_of_their_mean": 51}, "zero-point_change_eV": 0.03, "rates": {"100 °C": {"prefactor_THz": 0.13, "log10_of_the_rate_per_second": {"r²SCAN": 2.3, "HSE06": 4.2, "DD-PBE0": 4.0, "HISS": 5.9, "HSE06, relaxed": 3.9}, "range_in_decades": 3.6}, "250 °C": {"prefactor_THz": 0.15, "log10_of_the_rate_per_second": {"r²SCAN": 4.9, "HSE06": 6.3, "DD-PBE0": 6.1, "HISS": 7.5, "HSE06, relaxed": 6.0}, "range_in_decades": 2.6}, "400 °C": {"prefactor_THz": 0.17, "log10_of_the_rate_per_second": {"r²SCAN": 6.4, "HSE06": 7.4, "DD-PBE0": 7.3, "HISS": 8.3, "HSE06, relaxed": 7.2}, "range_in_decades": 2.0}}}]}, {"charge": "0", "start": {"vacant_O_site_in_the_perfect_film": {"its_metals_(and_how_many_O_each_has)": "In at 2.19 Å (5 O), In at 2.22 Å (6 O), In at 2.25 Å (5 O), In at 2.37 Å (6 O)", "Bader_charge_e": -1.28, "electron's_potential_energy_over_the_mean_at_O_eV": -0.07}, "trapped_electrons": {"of_the_highest_filled_level": "In with 3 O has 25% (and gains 0.77 e), In with 5 O has 5% (and gains 0.11 e)", "closest_of_those_metals": "In–In at 3.29 Å, against 4.04 in the perfect film"}}, "search": "12 relaxations at neighbouring places, 8 NEBs and 7 saddles", "ionising": "It can give electrons to the conduction band. In r²SCAN the lowest such way found has its top 0.00 eV over the start. That is only an upper bound, and has no rate, since the band lies well over its true edge at this k-point.", "hops": "None with a converged saddle and its electrons trapped all the way was found within about 3.5 eV, which doesn't show that there is none.", "notes": ["The search went on past any minimum in which its electrons stayed on the same two metals, or in the same lone pair of a Sn, Sb or Ge, and counted that as its own site."]}], "note_on_the_runs": "A run of rough relaxations has up to four, with the time of all and the steps of the longest.", "run_times": ["rough r²SCAN relaxations of a search, in our DFT code, 6 runs (154 atoms): 364 to 1,510 s each on 4 vCPUs (AMD EPYC, Intel Xeon).", "rough r²SCAN bands, with their saddles and descents, in our DFT code, 31 runs (154 atoms): 220 to 3,905 s each on 4 vCPUs (AMD EPYC, Intel Xeon).", "r²SCAN saddle search and single point, in our DFT code, 3 runs (154 atoms): 276 to 321 s each on 8 vCPUs (AMD EPYC 9755).", "single points in HSE06, DD-PBE0, HISS, with the search for lower states, in our DFT code, 6 runs (154 atoms): 35 to 54 s each on one H100.", "HSE06 saddle search and single point, in our DFT code, 3 runs (154 atoms): 28 to 47 s each on one H100.", "r²SCAN relaxation and single point, in our DFT code, 4 runs (154 atoms): 195 to 244 s each on 8 vCPUs (AMD EPYC, AMD EPYC 9755).", "HSE06 relaxation and single point, in our DFT code, 2 runs (154 atoms): 20 to 39 s each on one H100.", "the whole cell's rough r²SCAN force constants, by finite differences, in our DFT code, 6 runs (154 atoms): 140 to 180 s each on one H100.", "HSE06 relaxation and single point, in our DFT code, with no result as it stopped with an error: 2 s on one H100.", "HSE06 relaxation and single point, in our DFT code (154 atoms): 713 s on 16 vCPUs (AMD EPYC 9755).", "single points in r²SCAN, HSE06, DD-PBE0, HISS, with the search for lower states, in our DFT code, 4 runs (154 atoms): 36 to 41 s each on one H100."]}